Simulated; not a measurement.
{"material": "Pmc2₁ ScAlN₂(110) [wurtzite (10-10)] on F-43m ZnTe(110)", "family": "junctions of semiconductors and insulators", "design": {"substrate": "ZnTe", "film": "ScAlN2", "fit": 1}, "method": "One abrupt interface between two stoichiometric slabs in vacuum, at 0 K, with the film strained to the substrate. Indices are on the axes of each space group's standard setting. Each crystal was relaxed beforehand in r²SCAN+rVV10 in VASP. The learned potential PET-MAD ranked its faces and endings, and with D3 chose the arrangement, and but for magnetic metals and some other magnets set the film's thinning and inner displacements and each slab's far face, which DFT holds as they are. r²SCAN+rVV10 in our DFT code (PAW, 480 eV, dipole correction) relaxed up to 6 Å on each side of the interface, and the same atoms of each slab alone, for up to three pairs of endings. The values are those of the pair with the highest work of separation less the cost of its two cuts, which is the potential's less what the bare slabs gain in DFT. Band edges are those of the unstrained bulk crystals in HSE06, plus any spin–orbit shift from r²SCAN in VASP, lined up by the atoms' potentials in each slab's middle, and followed to the interface along any field there.", "check_against_measurements": {"summary": "The valence offsets were compared with published measurements on 103 pairs, whatever face was measured, and the conduction offsets on 40, many of them derived from measured gaps. They were 0.91 and 0.93 eV off (root mean square). Half of the valence offsets were within 0.38 eV, but 19 missed by over 1 eV, and the worst by 3.9 eV. Sorted afterwards, those with a face that is said to be made neutral by a partly filled plane, or with a warning of a field, did no better than predicting no change, and those with a gap of over 6 eV were about 1.2 eV off. The work and the dipole are unchecked. About a fifth of the library was added after this comparison: most of its magnets, ordered alloys and semimetals, every crystal of over 24 atoms, and those with Pr, Nd or a noble gas.", "properties": {"valence offset": {"bar": "missed, with a mean error in a change of 0.92 eV, against a bar of 0.35 and 1.76 for predicting no change", "least_change_taken_as_resolved": "0.95 eV"}, "conduction offset": {"bar": "missed, with a mean error in a change of 0.70 eV, against a bar of 0.35 and 1.42 for predicting no change", "least_change_taken_as_resolved": "0.95 eV"}}}, "known_limit": "Our DFT code often warns that a k-mesh, which is shifted off Γ, lacks the crystal's symmetry. For 107 bulk crystals with that warning, the HSE06 gaps were within 0.1 eV of VASP's. Its effect on the slabs is untested.", "warnings": ["ScAlN₂ is a small ordered cell, which stands for a crystal whose mixed atoms are usually disordered. Its gap and band edges may differ from a random one's by a few tenths of an eV.", "Nothing tests how far the two crystals would react in time, or whether this interface could be grown. Other faces, endings or oxygen contents can give very different values."], "caution": "Some of these results are doubtful; see the notes after them.", "substrate": {"formula": "ZnTe", "space_group": "F-43m", "lattice_lengths_A": [6.085, 6.085, 6.085], "face": "(110)", "cells_in_the_ending": 1, "outer_planes_before_relaxing": "ZnTe, ZnTe at 2.2 Å", "on_the_relaxed_bare_face": "each element's outermost atom lies at a depth of 0.0 Å for Te and 0.7 Å for Zn", "hse06_gap_eV": 2.03, "r2scan_rvv10_gap_without_spin_orbit_coupling_eV": 1.83, "spin_orbit_coupling_included": true, "bare_ionisation_energy_eV": 5.37, "bare_electron_affinity_eV": 3.34}, "film": {"formula": "ScAlN2", "space_group": "Pmc2_1", "lattice_lengths_A": [3.322, 5.916, 4.934], "face": "(110)", "cells_in_the_ending": 1, "outer_planes_before_relaxing": "ScAlN₂, ScAlN₂ at 1.0 Å, ScAlN₂ at 3.0 Å", "on_the_relaxed_bare_face": "each element's outermost atom lies at a depth of 0.0 Å for Sc, 0.0 Å for N and 0.4 Å for Al", "note": "The lattice lengths are the unstrained crystal's, and the bare levels the strained film's.", "hse06_gap_eV": 4.21, "r2scan_rvv10_gap_without_spin_orbit_coupling_eV": 3.37, "spin_orbit_coupling_included": false, "bare_ionisation_energy_eV": 5.21, "bare_electron_affinity_eV": 1.0}, "fit": "3 cells of ScAlN₂(110) on 4 of ZnTe(110), with [1-11] along [1-10], in 104.7 Å² and 240 atoms; the film is strained by +3.6% and +0.7% in the plane and −2.7% along its normal", "values": {"valence_offset_eV": -1.66, "conduction_offset_eV": 0.51, "work_of_separation_J_per_m2": 0.94, "shortest_distance_across_A": 1.95, "interface_dipole_eV": -1.83, "alignment": "straddling (type I), with the lower conduction edge in ZnTe and the higher valence edge in ZnTe"}, "standard_errors": {}, "definitions": {"valence_offset_eV": "The film's valence edge less the substrate's.", "conduction_offset_eV": "The film's conduction edge less the substrate's.", "work_of_separation_J_per_m2": "The energy to part the interface into two relaxed slabs, with the film still strained.", "shortest_distance_across_A": "The shortest distance between an atom of the substrate and one of the film.", "interface_dipole_eV": "How far joining raises the film's levels against the substrate's, from where a common vacuum level puts them."}, "search": ["the learned potential PET-MAD, with D3's dispersion, relaxed 32 placings, and has a work of separation of 1.02 J/m² for this one", "ZnTe ends, before relaxing and in one cell of its face, in ZnTe, ZnTe at 2.2 Å", "ScAlN₂ ends, before relaxing and in one cell of its face, in ScAlN₂, ScAlN₂ at 1.0 Å, ScAlN₂ at 3.0 Å", "ScAlN₂'s indices are on its ordered cell's axes, and its (110) is the (10-10) face of its parent wurtzite"], "other_endings": [], "bonding": "shortest distance across 1.95 Å (N–Zn, the film's atom first); contacts within 1.17 times their covalent radii and 0.7 Å of both atoms' shortest: N–Zn 3.8 per nm² at 1.95–1.99 Å, Al–Te 1.9 per nm² at 2.70–2.80 Å, Sc–Te 2.9 per nm² at 2.81–3.50 Å", "structure": {"cell_A": [[8.606, 0.0, 0.0], [0.0, 12.171, 0.0], [0.0, 0.0, 50.4]], "symbols": "Zn Te Zn Te Zn Te Zn Te Zn Te Zn Te Zn Te Zn Te Zn Te Zn Te Zn Te Zn Te Zn Te Zn Te Zn Te Zn Te Zn Te Zn Te Zn Te Zn Te Zn Te Zn Te Zn Te Zn Te Zn Te Zn Te Zn Te Zn Te Zn Te Zn Te Zn Te Zn Te Zn Te Zn Te Zn Te Zn Te N Sc Al N N Al Sc N N Sc Al N N Al Sc N N Sc Al N N Al Sc N N Sc Al N N Al Sc N N Sc Al N N Al Sc N N Sc Al N N Al Sc N N Sc Al N N Al Sc N N Sc Al N N Al Sc N N Sc Al N N Al Sc N N Sc Al N N Al Sc N N Sc Al N N Al Sc N N Sc Al N N Al Sc N N Sc Al N N Al Sc N N Sc Al N N Al Sc N N Sc Al N N Al Sc N N Sc Al N N Al Sc N N Sc Al N N Al Sc N N Sc Al N N Al Sc N N Sc Al N N Al Sc N N Sc Al N N Al Sc N N Sc Al N N Al Sc N", "substrate_atoms": 72, "positions_from_the_learned_potential_A": [[8.6, 11.7, 7.29], [2.15, 4.4, 6.56], [2.15, 3.06, 8.82], [8.6, 1.53, 8.93], [0.0, 6.07, 11.07], [2.15, 4.55, 11.03], [2.15, 3.04, 13.2], [0.0, 1.52, 13.2], [0.0, 0.0, 15.35], [2.15, 4.56, 15.35], [2.15, 3.04, 17.5], [0.0, 1.52, 17.5], [0.05, 12.11, 19.64], [2.19, 4.59, 19.6], [2.22, 3.06, 21.74], [0.01, 1.6, 21.69], [8.37, 0.73, 24.14], [2.1, 4.96, 23.57], [8.6, 5.62, 7.29], [2.15, 10.49, 6.56], [2.15, 9.14, 8.82], [8.6, 7.61, 8.93], [0.0, 12.16, 11.07], [2.15, 10.63, 11.03], [2.15, 9.13, 13.2], [0.0, 7.61, 13.2], [0.0, 6.09, 15.35], [2.15, 10.65, 15.35], [2.15, 9.13, 17.5], [0.0, 7.61, 17.5], [0.03, 6.06, 19.65], [2.18, 10.6, 19.66], [2.16, 9.1, 21.86], [8.57, 7.61, 21.8], [8.2, 6.37, 24.1], [1.93, 11.05, 23.72], [4.3, 11.7, 7.29], [6.45, 4.4, 6.56], [6.45, 3.06, 8.82], [4.3, 1.53, 8.93], [4.3, 6.07, 11.07], [6.45, 4.55, 11.03], [6.45, 3.04, 13.2], [4.3, 1.52, 13.2], [4.3, 0.0, 15.35], [6.45, 4.56, 15.35], [6.45, 3.04, 17.5], [4.3, 1.52, 17.5], [4.24, 0.09, 19.74], [6.42, 4.65, 19.56], [6.37, 2.92, 21.48], [4.29, 1.47, 21.98], [4.41, 11.06, 24.46], [6.65, 4.19, 23.73], [4.3, 5.62, 7.29], [6.45, 10.49, 6.56], [6.45, 9.14, 8.82], [4.3, 7.61, 8.93], [4.3, 12.16, 11.07], [6.45, 10.63, 11.03], [6.45, 9.13, 13.2], [4.3, 7.61, 13.2], [4.3, 6.09, 15.35], [6.45, 10.65, 15.35], [6.45, 9.13, 17.5], [4.3, 7.61, 17.5], [4.28, 6.19, 19.74], [6.42, 10.74, 19.54], [6.45, 9.08, 21.51], [4.36, 7.59, 22.02], [4.58, 5.67, 24.18], [6.75, 10.63, 23.61], [2.51, 0.37, 43.65], [1.32, 1.95, 43.84], [7.06, 11.93, 43.47], [7.97, 10.44, 43.81], [2.45, 3.48, 43.01], [1.3, 5.01, 42.97], [1.15, 11.05, 43.03], [8.16, 1.16, 42.94], [4.0, 1.28, 41.01], [2.68, 2.99, 40.99], [8.42, 0.83, 41.02], [0.79, 11.4, 41.01], [6.77, 0.41, 40.22], [5.6, 1.91, 40.14], [2.58, 12.06, 40.18], [0.93, 2.14, 40.14], [8.28, 10.36, 38.25], [6.99, 12.11, 38.23], [1.21, 1.83, 38.25], [2.21, 0.23, 38.18], [8.19, 1.4, 37.4], [7.02, 2.89, 37.34], [4.0, 0.87, 37.35], [2.34, 3.13, 37.33], [1.05, 11.33, 35.43], [8.36, 0.91, 35.42], [2.58, 2.8, 35.43], [3.59, 1.21, 35.37], [0.96, 2.37, 34.58], [8.39, 3.86, 34.52], [8.24, 9.96, 34.53], [6.58, 0.05, 34.51], [2.42, 0.14, 32.62], [1.13, 1.88, 32.6], [6.83, 11.89, 32.61], [7.83, 10.29, 32.55], [2.33, 3.34, 31.76], [1.16, 4.84, 31.7], [1.01, 10.93, 31.71], [7.96, 1.02, 31.7], [3.85, 1.17, 29.77], [2.52, 2.9, 29.72], [8.19, 0.69, 29.81], [0.6, 11.26, 29.74], [6.62, 0.33, 28.82], [5.44, 1.82, 28.85], [2.41, 11.93, 28.98], [0.68, 1.98, 28.93], [8.18, 10.11, 26.96], [6.81, 11.97, 26.85], [0.96, 1.6, 27.07], [1.98, 0.0, 26.98], [8.01, 1.35, 25.95], [6.86, 2.81, 26.16], [3.65, 1.08, 26.22], [2.25, 2.88, 26.56], [5.37, 8.49, 43.65], [4.19, 10.07, 43.84], [1.32, 7.87, 43.47], [2.23, 6.38, 43.81], [5.32, 11.6, 43.01], [4.17, 0.95, 42.97], [4.02, 7.0, 43.03], [2.42, 9.28, 42.94], [6.87, 9.4, 41.01], [5.55, 11.11, 40.99], [2.68, 8.95, 41.02], [3.66, 7.34, 41.01], [1.04, 8.53, 40.22], [8.47, 10.02, 40.14], [5.44, 8.0, 40.18], [3.79, 10.25, 40.14], [2.54, 6.3, 38.25], [1.25, 8.05, 38.23], [4.08, 9.94, 38.25], [5.08, 8.35, 38.18], [2.45, 9.51, 37.4], [1.28, 11.0, 37.34], [6.86, 8.99, 37.35], [5.2, 11.25, 37.33], [3.92, 7.28, 35.43], [2.62, 9.03, 35.42], [5.45, 10.92, 35.43], [6.46, 9.32, 35.37], [3.83, 10.48, 34.58], [2.66, 11.98, 34.52], [2.5, 5.9, 34.53], [0.84, 8.16, 34.51], [5.29, 8.25, 32.62], [4.0, 10.0, 32.6], [1.09, 7.83, 32.61], [2.1, 6.24, 32.55], [5.2, 11.46, 31.76], [4.03, 0.78, 31.7], [3.88, 6.88, 31.71], [2.22, 9.14, 31.7], [6.72, 9.3, 29.83], [5.42, 11.05, 29.78], [2.48, 8.82, 29.82], [3.53, 7.25, 29.71], [0.86, 8.36, 28.96], [8.31, 9.85, 28.91], [5.39, 7.91, 28.98], [3.62, 10.18, 29.04], [2.28, 6.1, 27.09], [1.01, 7.8, 26.99], [3.98, 9.94, 27.18], [5.13, 8.46, 27.03], [2.53, 9.03, 26.39], [1.33, 10.55, 26.31], [6.83, 8.85, 25.94], [4.8, 11.44, 26.35], [8.24, 4.43, 43.65], [7.06, 6.01, 43.84], [4.19, 3.81, 43.47], [5.1, 2.32, 43.81], [8.19, 7.54, 43.01], [7.04, 9.07, 42.97], [6.89, 2.94, 43.03], [5.29, 5.22, 42.94], [1.13, 5.34, 41.01], [8.42, 7.05, 40.99], [5.55, 4.89, 41.02], [6.53, 3.28, 41.01], [3.91, 4.47, 40.22], [2.74, 5.97, 40.14], [8.31, 3.94, 40.18], [6.66, 6.19, 40.14], [5.41, 2.25, 38.25], [4.12, 4.0, 38.23], [6.94, 5.89, 38.25], [7.95, 4.29, 38.18], [5.32, 5.46, 37.4], [4.15, 6.95, 37.34], [1.13, 4.93, 37.35], [8.07, 7.19, 37.33], [6.79, 3.22, 35.43], [5.49, 4.97, 35.42], [8.32, 6.86, 35.43], [0.72, 5.26, 35.37], [6.69, 6.43, 34.58], [5.52, 7.92, 34.52], [5.37, 1.85, 34.53], [3.71, 4.11, 34.51], [8.16, 4.19, 32.62], [6.87, 5.94, 32.6], [3.96, 3.78, 32.61], [4.97, 2.18, 32.55], [8.07, 7.4, 31.76], [6.9, 8.89, 31.7], [6.75, 2.82, 31.71], [5.09, 5.08, 31.7], [0.97, 5.16, 29.81], [8.3, 6.9, 29.81], [5.38, 4.79, 29.81], [6.38, 3.19, 29.74], [3.78, 4.39, 28.96], [2.56, 5.82, 28.97], [8.14, 3.82, 28.91], [6.52, 6.09, 28.86], [5.23, 2.3, 26.96], [3.96, 4.1, 26.96], [6.71, 5.85, 26.91], [7.75, 4.24, 26.9], [4.95, 5.82, 26.12], [3.77, 7.24, 26.55], [1.11, 4.56, 26.16], [7.88, 7.06, 25.93]], "relaxed_positions_A": [[8.6, 11.7, 7.29], [2.15, 4.4, 6.56], [2.15, 3.06, 8.82], [8.6, 1.53, 8.93], [0.0, 6.07, 11.07], [2.15, 4.55, 11.03], [2.15, 3.04, 13.2], [0.0, 1.52, 13.2], [0.0, 0.0, 15.35], [2.15, 4.56, 15.35], [2.15, 3.04, 17.5], [0.0, 1.52, 17.5], [0.06, 12.1, 19.64], [2.2, 4.59, 19.6], [2.22, 3.05, 21.73], [0.0, 1.6, 21.69], [8.35, 0.74, 24.14], [2.12, 4.96, 23.58], [8.6, 5.62, 7.29], [2.15, 10.49, 6.56], [2.15, 9.14, 8.82], [8.6, 7.61, 8.93], [0.0, 12.16, 11.07], [2.15, 10.63, 11.03], [2.15, 9.13, 13.2], [0.0, 7.61, 13.2], [0.0, 6.09, 15.35], [2.15, 10.65, 15.35], [2.15, 9.13, 17.5], [0.0, 7.61, 17.5], [0.04, 6.06, 19.65], [2.19, 10.59, 19.67], [2.17, 9.09, 21.87], [8.57, 7.61, 21.8], [8.19, 6.39, 24.12], [1.94, 11.08, 23.72], [4.3, 11.7, 7.29], [6.45, 4.4, 6.56], [6.45, 3.06, 8.82], [4.3, 1.53, 8.93], [4.3, 6.07, 11.07], [6.45, 4.55, 11.03], [6.45, 3.04, 13.2], [4.3, 1.52, 13.2], [4.3, 0.0, 15.35], [6.45, 4.56, 15.35], [6.45, 3.04, 17.5], [4.3, 1.52, 17.5], [4.24, 0.1, 19.75], [6.42, 4.66, 19.56], [6.37, 2.92, 21.46], [4.29, 1.47, 21.99], [4.42, 11.01, 24.49], [6.69, 4.18, 23.72], [4.3, 5.62, 7.29], [6.45, 10.49, 6.56], [6.45, 9.14, 8.82], [4.3, 7.61, 8.93], [4.3, 12.16, 11.07], [6.45, 10.63, 11.03], [6.45, 9.13, 13.2], [4.3, 7.61, 13.2], [4.3, 6.09, 15.35], [6.45, 10.65, 15.35], [6.45, 9.13, 17.5], [4.3, 7.61, 17.5], [4.28, 6.2, 19.75], [6.42, 10.75, 19.53], [6.45, 9.08, 21.48], [4.38, 7.6, 22.05], [4.6, 5.62, 24.21], [6.77, 10.62, 23.62], [2.5, 0.36, 43.66], [1.31, 1.94, 43.84], [7.05, 11.91, 43.48], [7.96, 10.42, 43.82], [2.44, 3.47, 43.02], [1.29, 5.0, 42.97], [1.15, 11.04, 43.03], [8.15, 1.15, 42.95], [3.99, 1.27, 41.01], [2.67, 2.98, 40.99], [8.41, 0.82, 41.03], [0.78, 11.39, 41.01], [6.77, 0.4, 40.23], [5.6, 1.9, 40.15], [2.57, 12.04, 40.19], [0.92, 2.12, 40.15], [8.27, 10.35, 38.26], [6.98, 12.1, 38.24], [1.2, 1.82, 38.25], [2.21, 0.22, 38.19], [8.18, 1.39, 37.4], [7.01, 2.88, 37.34], [3.99, 0.86, 37.35], [2.33, 3.12, 37.34], [1.04, 11.32, 35.44], [8.35, 0.9, 35.42], [2.58, 2.79, 35.43], [3.58, 1.19, 35.37], [0.95, 2.36, 34.59], [8.39, 3.85, 34.52], [8.23, 9.95, 34.53], [6.57, 0.04, 34.52], [2.42, 0.12, 32.62], [1.12, 1.87, 32.6], [6.82, 11.88, 32.62], [7.83, 10.28, 32.55], [2.33, 3.33, 31.77], [1.16, 4.82, 31.71], [1.0, 10.92, 31.72], [7.95, 1.01, 31.7], [3.84, 1.16, 29.77], [2.52, 2.9, 29.72], [8.19, 0.68, 29.81], [0.6, 11.25, 29.75], [6.62, 0.31, 28.83], [5.44, 1.81, 28.84], [2.4, 11.93, 28.98], [0.68, 1.97, 28.95], [8.17, 10.11, 26.97], [6.8, 11.98, 26.84], [0.95, 1.59, 27.09], [1.97, -0.0, 26.99], [8.01, 1.35, 25.96], [6.85, 2.8, 26.15], [3.64, 1.06, 26.2], [2.24, 2.88, 26.59], [5.37, 8.47, 43.66], [4.18, 10.05, 43.84], [1.31, 7.86, 43.48], [2.23, 6.37, 43.82], [5.31, 11.59, 43.02], [4.16, 0.94, 42.97], [4.02, 6.99, 43.03], [2.41, 9.26, 42.95], [6.86, 9.39, 41.01], [5.54, 11.1, 40.99], [2.67, 8.94, 41.03], [3.65, 7.33, 41.01], [1.03, 8.51, 40.23], [8.47, 10.01, 40.15], [5.44, 7.99, 40.19], [3.79, 10.24, 40.15], [2.54, 6.29, 38.26], [1.24, 8.04, 38.24], [4.07, 9.93, 38.25], [5.08, 8.34, 38.19], [2.44, 9.5, 37.4], [1.27, 10.99, 37.34], [6.86, 8.98, 37.35], [5.2, 11.24, 37.34], [3.91, 7.27, 35.44], [2.62, 9.01, 35.42], [5.44, 10.9, 35.43], [6.45, 9.31, 35.37], [3.82, 10.47, 34.59], [2.65, 11.96, 34.52], [2.5, 5.89, 34.53], [0.84, 8.15, 34.52], [5.29, 8.24, 32.62], [3.99, 9.99, 32.6], [1.08, 7.82, 32.62], [2.09, 6.22, 32.55], [5.19, 11.45, 31.77], [4.02, 0.77, 31.71], [3.87, 6.86, 31.72], [2.21, 9.12, 31.7], [6.71, 9.29, 29.84], [5.42, 11.05, 29.78], [2.48, 8.81, 29.82], [3.53, 7.23, 29.72], [0.86, 8.35, 28.97], [8.31, 9.84, 28.91], [5.38, 7.91, 28.99], [3.61, 10.17, 29.05], [2.27, 6.09, 27.09], [1.02, 7.79, 26.98], [3.98, 9.93, 27.2], [5.14, 8.45, 27.04], [2.53, 9.04, 26.41], [1.33, 10.55, 26.29], [6.83, 8.84, 25.94], [4.8, 11.44, 26.39], [8.24, 4.42, 43.66], [7.05, 6.0, 43.84], [4.18, 3.8, 43.48], [5.09, 2.31, 43.82], [8.18, 7.53, 43.02], [7.03, 9.06, 42.97], [6.88, 2.93, 43.03], [5.28, 5.21, 42.95], [1.12, 5.33, 41.01], [8.41, 7.04, 40.99], [5.54, 4.88, 41.03], [6.52, 3.27, 41.01], [3.9, 4.46, 40.23], [2.73, 5.95, 40.15], [8.3, 3.93, 40.19], [6.66, 6.18, 40.15], [5.4, 2.24, 38.26], [4.11, 3.98, 38.24], [6.94, 5.88, 38.25], [7.94, 4.28, 38.19], [5.31, 5.44, 37.4], [4.14, 6.94, 37.34], [1.12, 4.92, 37.35], [8.07, 7.18, 37.34], [6.78, 3.21, 35.44], [5.48, 4.96, 35.42], [8.31, 6.85, 35.43], [0.71, 5.25, 35.37], [6.69, 6.42, 34.59], [5.52, 7.91, 34.52], [5.36, 1.83, 34.53], [3.7, 4.09, 34.52], [8.15, 4.18, 32.62], [6.86, 5.93, 32.6], [3.95, 3.76, 32.62], [4.96, 2.17, 32.55], [8.06, 7.39, 31.77], [6.89, 8.88, 31.71], [6.74, 2.81, 31.72], [5.08, 5.07, 31.7], [0.96, 5.15, 29.82], [8.3, 6.89, 29.81], [5.38, 4.77, 29.82], [6.38, 3.17, 29.74], [3.78, 4.38, 28.97], [2.56, 5.81, 28.97], [8.14, 3.82, 28.91], [6.52, 6.08, 28.89], [5.22, 2.29, 26.96], [3.95, 4.09, 26.95], [6.71, 5.84, 26.92], [7.75, 4.22, 26.92], [4.95, 5.81, 26.15], [3.77, 7.23, 26.55], [1.09, 4.56, 26.16], [7.87, 7.06, 25.96]], "largest_force_eV_per_A": 0.033}, "notes_on_the_results": {"warnings": ["The joined cell has rearranged, moving an atom of Zn in ZnTe by 1.3 Å, and another search could end elsewhere."]}, "run_times": ["structure search with the learned potential PET-MAD and D3 (240 atoms): 601 s on 16 vCPUs (AMD EPYC).", "r²SCAN+rVV10 potentials and edges of a bulk crystal in our DFT code, 2 runs (2 to 8 atoms): 4 s each on 16 vCPUs (AMD EPYC).", "HSE06 band edges of a bulk crystal in our DFT code, 2 runs (2 to 8 atoms): 5 to 26 s each on 16 vCPUs (AMD EPYC, Intel Xeon).", "r²SCAN+rVV10 relaxation of a slab in our DFT code, 3 runs (72 to 240 atoms): 49 to 968 s each on 16 vCPUs (AMD EPYC).", "r²SCAN+rVV10 single point of a slab in our DFT code, 3 runs (72 to 240 atoms): 106 to 615 s each on 16 vCPUs (AMD EPYC, Intel Xeon)."]}